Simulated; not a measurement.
{"formula": "WNi6Ag", "space_group": "P4/mmm", "property": "orbital make-up of the electronic states", "method": {"name": "r²SCAN, with Löwdin's projections of the states", "program": "our DFT code", "known_error": "In our tests on 61 crystals, our DFT code and VASP agreed within 0.05 eV on a centre and 1 point on a share nine times in ten, but another choice of orbitals often changes a share by 10 to 60% of itself, and typically moves a centre by 0.1 eV, or by 0.3 for an early metal's d and 0.7 for a metal's p."}, "notes": ["Our DFT code projects the states on free atoms' orbitals, made orthogonal by Löwdin's method, and our own script averages over energy, so counts and shares are approximate.", "A shell's centre is the mean energy of the middle 80% of its filled states, over all its element's atoms, and its marks are the means around their 10% and 90% points. Its count includes its share of the bonds, so a formally empty shell has one too.", "Energies are from the Fermi level, and states are counted down to −12 eV, or −17 for W 5d. A shell may have gaps between its marks, so its centre is a mean and needn't be a level. Weight in a distant band can pull a mark far out, and the centre too.", "Densities of states are of both spins, and are converged to about 5%, except beside narrow peaks and in dips. Those at the Fermi level are averaged over about 0.1 eV, so beside a steep edge they take in its tail.", "The rest of the states lies in shells that aren't named, such as most elements' outer s, or in no orbital, as between the atoms. Most metals' empty p shells aren't projected on, so their neighbours' counts and shares take in part of that weight.", "These states are calculated without spin–orbit coupling, which would split W 5d."], "caution": "The crystal's structure or ground state is in some doubt; see the notes after the results.", "structure": {"cell": {"a": 3.62, "c": 7.212}, "sites": [["W", "1a", 0, 0, 0], ["Ni", "1c", 0.5, 0.5, 0], ["Ni", "1d", 0.5, 0.5, 0.5], ["Ni", "4i", 0, 0.5, 0.2381], ["Ag", "1b", 0, 0, 0.5]], "relaxed_in": "r²SCAN", "starting_structure": "a guess, made by putting other elements into a known structure and scaling its cell"}, "values": {"filled_shells": {"W 5d": {"electrons_per_atom": 5.0, "centre_eV": -3.83, "lower_mark_eV": -5.7, "upper_mark_eV": -1.4}, "Ni 3d": {"electrons_per_atom": 8.8, "centre_eV": -1.92, "lower_mark_eV": -4.0, "upper_mark_eV": -0.5}, "Ag 4d": {"electrons_per_atom": 9.8, "centre_eV": -5.19, "lower_mark_eV": -6.1, "upper_mark_eV": -2.5}}, "states_at_the_fermi_level_per_eV_per_atom": 0.46, "mean_states_per_eV_per_atom_in_ranges_from_the_fermi_level": {"−1.5 to 0 eV": 1.89, "−0.3 to 0 eV": 1.07, "0 to 0.3 eV": 0.32, "0 to 1.5 eV": 0.69}, "shares_at_the_fermi_level_percent": {"Ni 3d": 77, "W 5d": 9, "Ag 4d": 4, "the rest": 11}, "states_at_the_fermi_level_per_eV_per_atom_of_its_element": {"W 5d": 0.31, "Ni 3d": 0.47, "Ag 4d": 0.14}}, "ground_state": {"method": "r²SCAN", "program": "our DFT code", "energy_above_hull_meV_per_atom": 104, "magnetic_order": "antiferromagnetic", "kind_of_order_is_decided_in_this_method": false}, "notes_on_the_results": {"notes": ["Within 1.5 eV of the Fermi level the density of states, per eV and atom and averaged over about 0.1 eV, is highest (2.50) at −1.30 eV. Within 1.5 eV of the Fermi level it is lowest (0.25) at +0.30 eV.", "The remaining notes are on the crystal's structure and ground state.", "The magnetic order is undecided, since the lowest states are too close to rank with confidence. Only some starts reach its moments, and DFT often gives such a metal moments that the real one lacks, so this one's may not be real."]}, "run_times": {"this_property": ["Our DFT code, r²SCAN single point with density of states (16 atoms, 245 k-points, 1,521-point k-mesh for the density of states, spin-polarised): 43 s on 16 vCPUs (AMD EPYC)."]}}